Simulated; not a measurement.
{"formula": "SbBO3", "space_group": "P2_1/c", "property": "phonon spectrum", "method": {"name": "harmonic phonons by finite displacements in r²SCAN+rVV10", "program": "The DFT code for the forces and phonopy 4.13 for the interpolation, with our own scripts for the force constants and sums", "known_error": "In our tests of r²SCAN on insulators without moments, the highest optical frequency at Γ, without any longitudinal shift, was typically 1.3% from the measured one (91 crystals) and the entropy at 298 K 1.2% (62), with nine in ten within about 6 and 4%, but one soft polar mode was 30% too low."}, "notes": ["The force constants are from frozen waves at 8 distinct wavevectors, on a superlattice that is at least 9 Å across.", "The LO–TO splitting is from Born charges and ε∞ found by perturbation theory with r²SCAN.", "The optical frequencies at Γ are without the shift of the longitudinal modes.", "The sums over the modes are given whether or not the crystal survives to each temperature, and leave out anharmonicity and thermal expansion.", "On a superlattice under 10 Å across the displacements at 0 K may be off by 5% or more.", "An instability between the calculated wavevectors could be missed, as could a weak one to a uniform strain.", "The Debye temperature is that of a Debye spectrum with the same mean frequency, and can lie far from the usual one, which rests on the sound waves.", "The dispersion's lines are in the reciprocal axes of the conventional cell, and run from Γ up to the wave that doubles the primitive cell. A point with * is interpolated, which is least sure for the lowest branches, and can make a real mode imaginary. At ζ = 0 the longitudinal modes have their shift for that direction. On a superlattice under 10 Å across, a low mode with * can be off by half or more, as one was in our test of HfVGe. Here the interpolation may well make the lowest modes too soft.", "Wavevectors q are in the reciprocal axes of the conventional cell.", "The values leave out spin–orbit coupling.", "The remaining notes are on the crystal's structure and ground state.", "The gap in r²SCAN+rVV10 is typically 20 to 30% too narrow, by our tests."], "caution": "Some of these results are doubtful; see the notes after them.", "values": {"has_imaginary_modes": false, "highest_frequency_cm-1": 1391, "optical_frequencies_at_gamma_cm-1": [73, 76, 77, 97, 106, 112, 114, 139, 143, 157, 168, 169, 173, 185, 187, 201, 213, 217, 227, 231, 244, 252, 267, 288, 290, 324, 356, 366, 372, 436, 443, 472, 494, 553, 566, 573, 586, 665, 668, 670, 678, 699, 701, 702, 722, 974, 978, 979, 986, 1200, 1201, 1222, 1243, 1264, 1282, 1285, 1289], "highest_longitudinal_frequency_at_gamma_cm-1": 1391, "frequencies_at_zone_boundary_cm-1": {"q = (1/2, 0, 1/2)": [33, 33, 73, 73, 89, 89, 99, 99, 123, 123, 135, 135, 151, 151, 166, 166, 195, 195, 216, 216, 233, 233, 237, 237, 251, 251, 271, 271, 394, 394, 396, 396, 467, 467, 477, 477, 562, 562, 581, 581, 657, 657, 661, 661, 698, 698, 716, 716, 979, 979, 984, 984, 1204, 1204, 1232, 1232, 1276, 1276, 1358, 1358], "q = (1/2, 0, 0)": [44, 56, 58, 60, 70, 76, 95, 105, 110, 132, 135, 144, 149, 149, 176, 176, 198, 204, 211, 211, 225, 228, 238, 247, 248, 250, 268, 296, 390, 391, 398, 415, 429, 454, 478, 483, 560, 566, 572, 584, 655, 656, 664, 670, 701, 701, 706, 716, 976, 982, 985, 985, 1206, 1209, 1214, 1229, 1267, 1279, 1350, 1366], "q = (0, 0, 1/2)": [46, 46, 61, 61, 73, 73, 89, 89, 127, 127, 143, 143, 156, 156, 177, 177, 184, 184, 208, 208, 213, 213, 245, 245, 264, 264, 287, 287, 344, 344, 374, 374, 460, 460, 498, 498, 557, 557, 583, 583, 666, 666, 675, 675, 701, 701, 723, 723, 976, 976, 982, 982, 1213, 1213, 1249, 1249, 1278, 1278, 1288, 1288], "q = (0, 1/2, 0)": [49, 49, 72, 72, 92, 92, 95, 95, 126, 126, 150, 150, 153, 153, 157, 157, 186, 186, 201, 201, 232, 232, 245, 245, 268, 268, 273, 273, 339, 339, 380, 380, 454, 454, 475, 475, 558, 558, 581, 581, 663, 663, 682, 682, 696, 696, 712, 712, 975, 975, 989, 989, 1200, 1200, 1237, 1237, 1278, 1278, 1333, 1333], "q = (0, 1/2, 1/2)": [52, 52, 72, 72, 85, 85, 97, 97, 111, 111, 148, 148, 156, 156, 168, 168, 194, 194, 201, 201, 232, 232, 250, 250, 252, 252, 275, 275, 339, 339, 373, 373, 464, 464, 467, 467, 558, 558, 583, 583, 663, 663, 681, 681, 695, 695, 712, 712, 982, 982, 983, 983, 1215, 1215, 1227, 1227, 1289, 1289, 1312, 1312], "q = (1/2, 1/2, 1/2)": [63, 63, 77, 77, 91, 91, 99, 99, 124, 124, 141, 141, 166, 166, 170, 170, 193, 193, 208, 208, 219, 219, 240, 240, 245, 245, 267, 267, 391, 391, 403, 403, 458, 458, 466, 466, 565, 565, 579, 579, 658, 658, 660, 660, 696, 696, 707, 707, 984, 984, 986, 986, 1209, 1209, 1224, 1224, 1303, 1303, 1332, 1332], "q = (1/2, 1/2, 0)": [66, 66, 80, 80, 89, 89, 112, 112, 119, 119, 144, 144, 153, 153, 175, 175, 184, 184, 207, 207, 228, 228, 233, 233, 249, 249, 273, 273, 394, 394, 410, 410, 442, 442, 475, 475, 565, 565, 577, 577, 656, 656, 664, 664, 696, 696, 709, 709, 977, 977, 992, 992, 1200, 1200, 1233, 1233, 1290, 1290, 1348, 1348]}, "dispersion_cm-1": {"(ζ, 0, 0)": {"ζ = 0": [0, 0, 0, 73, 76, 77, 97, 106, 114, 120, 143, 151, 157, 168, 169, 173, 185, 187, 207, 214, 217, 227, 231, 244, 252, 274, 288, 290, 356, 366, 372, 414, 436, 456, 472, 494, 553, 568, 573, 586, 665, 668, 670, 685, 699, 702, 708, 722, 976, 978, 979, 986, 1201, 1212, 1222, 1243, 1264, 1282, 1285, 1367], "ζ = 1/4*": [28, 33, 53, 58, 80, 85, 90, 107, 113, 119, 142, 150, 155, 155, 169, 172, 192, 198, 204, 213, 220, 230, 233, 245, 258, 264, 270, 294, 372, 379, 388, 414, 432, 455, 471, 492, 557, 566, 573, 585, 661, 664, 664, 679, 700, 701, 707, 719, 976, 980, 981, 986, 1203, 1211, 1217, 1234, 1266, 1278, 1324, 1366], "ζ = 1/2": [44, 56, 58, 60, 70, 76, 95, 105, 110, 132, 135, 144, 149, 149, 176, 176, 198, 204, 211, 211, 225, 228, 238, 247, 248, 250, 268, 296, 390, 391, 398, 415, 429, 454, 478, 483, 560, 566, 572, 584, 655, 656, 664, 670, 701, 701, 706, 716, 976, 982, 985, 985, 1206, 1209, 1214, 1229, 1267, 1279, 1350, 1366]}, "(0, ζ, 0)": {"ζ = 0": [0, 0, 0, 73, 76, 77, 97, 108, 112, 114, 139, 143, 157, 168, 169, 173, 185, 187, 201, 213, 217, 227, 235, 252, 267, 278, 288, 290, 324, 356, 366, 372, 436, 443, 472, 521, 562, 565, 573, 586, 665, 670, 672, 678, 699, 701, 707, 722, 974, 978, 979, 986, 1200, 1201, 1243, 1264, 1282, 1285, 1289, 1347], "ζ = 1/4*": [22, 61, 61, 67, 73, 88, 91, 98, 113, 126, 142, 148, 155, 163, 167, 176, 181, 187, 204, 204, 208, 236, 238, 254, 265, 270, 281, 283, 330, 348, 372, 376, 440, 444, 479, 506, 556, 560, 575, 589, 660, 669, 673, 681, 695, 699, 705, 724, 974, 980, 983, 987, 1200, 1201, 1238, 1252, 1278, 1281, 1309, 1346], "ζ = 1/2": [49, 49, 72, 72, 92, 92, 95, 95, 126, 126, 150, 150, 153, 153, 157, 157, 186, 186, 201, 201, 232, 232, 245, 245, 268, 268, 273, 273, 339, 339, 380, 380, 454, 454, 475, 475, 558, 558, 581, 581, 663, 663, 682, 682, 696, 696, 712, 712, 975, 975, 989, 989, 1200, 1200, 1237, 1237, 1278, 1278, 1333, 1333]}, "(0, 0, ζ)": {"ζ = 0": [0, 0, 0, 73, 76, 77, 97, 106, 114, 130, 141, 143, 157, 168, 169, 173, 185, 187, 202, 217, 222, 227, 231, 244, 252, 269, 288, 290, 349, 356, 366, 372, 436, 472, 494, 504, 553, 566, 573, 586, 665, 668, 670, 681, 699, 702, 722, 724, 974, 978, 979, 986, 1201, 1222, 1243, 1264, 1267, 1282, 1285, 1291], "ζ = 1/4*": [24, 33, 34, 64, 80, 85, 92, 94, 122, 125, 140, 151, 152, 165, 170, 175, 184, 186, 206, 213, 216, 220, 236, 252, 254, 267, 288, 288, 345, 350, 370, 374, 444, 470, 495, 502, 554, 562, 578, 586, 665, 667, 671, 679, 700, 701, 722, 724, 975, 977, 980, 985, 1205, 1220, 1244, 1257, 1273, 1281, 1286, 1290], "ζ = 1/2": [46, 46, 61, 61, 73, 73, 89, 89, 127, 127, 143, 143, 156, 156, 177, 177, 184, 184, 208, 208, 213, 213, 245, 245, 264, 264, 287, 287, 344, 344, 374, 374, 460, 460, 498, 498, 557, 557, 583, 583, 666, 666, 675, 675, 701, 701, 723, 723, 976, 976, 982, 982, 1213, 1213, 1249, 1249, 1278, 1278, 1288, 1288]}}, "density_of_states": {"bin_width_cm-1": 100, "percent_of_modes": [12, 18, 17, 6, 7, 7, 9, 4, 0, 7, 0, 0, 10, 3]}, "mean_frequency_cm-1": 496, "mean_frequency_by_element_cm-1": {"Sb": 160, "B": 886, "O": 478}, "debye_temperature_of_the_mean_frequency_K": 951, "widest_gap_cm-1": 245, "branch_groups": [{"branches": 28, "range_cm-1": [0, 296], "kinetic_energy_percent": {"O": 56, "Sb": 39}}, {"branches": 8, "range_cm-1": [324, 521], "kinetic_energy_percent": {"O": 80, "Sb": 12}}, {"branches": 4, "range_cm-1": [553, 590], "kinetic_energy_percent": {"O": 83, "B": 15}}, {"branches": 4, "range_cm-1": [648, 685], "kinetic_energy_percent": {"O": 79, "B": 19}}, {"branches": 4, "range_cm-1": [694, 729], "kinetic_energy_percent": {"B": 66, "O": 33}}, {"branches": 4, "range_cm-1": [974, 993], "kinetic_energy_percent": {"O": 99}}, {"branches": 8, "range_cm-1": [1196, 1391], "kinetic_energy_percent": {"B": 73, "O": 27}}], "zero_point_energy_meV_per_atom": 92.2, "vibrational_free_energy_meV_per_atom": {"50 K": 92, "100 K": 90, "200 K": 80, "298 K": 64, "600 K": -17, "1000 K": -176}, "vibrational_entropy_J_per_K_mol_atoms": {"50 K": 1.9, "100 K": 5.8, "200 K": 13.0, "298 K": 18.8, "600 K": 32.1, "1000 K": 43.6}, "isochoric_heat_capacity_J_per_K_mol_atoms": {"50 K": 3.5, "100 K": 7.8, "200 K": 13.0, "298 K": 16.3, "600 K": 21.3, "1000 K": 23.4}, "isochoric_specific_heat_at_298_K_J_per_g_K": 0.452, "mean_on_site_force_constant_N_per_m": {"Sb": 295, "B": 602, "O": 320}, "rms_displacement_along_one_axis_at_298_K_Å": null, "rms_displacement_along_one_axis_at_0_K_Å": {"Sb": 0.037, "B": 0.056, "O": 0.064}, "rms_displacement_by_axis_at_298_K_Å": null}, "structure": {"cell": {"a": 6.509, "b": 4.956, "c": 8.445, "beta": 107}, "sites": [["Sb", "4e", 0.2417, 0.2051, 0.1184], ["B", "4e", 0.2851, 0.7402, 0.3733], ["O", "4e", 0.1686, 0.6219, 0.4674], ["O", "4e", 0.2256, 0.5028, 0.8173], ["O", "4e", 0.4466, 0.6004, 0.3364]], "relaxed_in": "r²SCAN+rVV10", "starting_structure": "a guess, made by putting other elements into another crystal's structure, and relaxing or resizing it with learned potentials"}, "ground_state": {"method": "r²SCAN+rVV10", "program": "dft", "energy_above_hull_meV_per_atom": 34, "magnetic_order": "none"}, "notes_on_the_results": {"notes": ["The zone's boundary is listed only where a wave doubles the cell. The softest mode there has 48% of its kinetic energy on Sb and 48% on O. O moves furthest.", "In the interpolation, a few waves near zero frequency give 36% of the atoms' mass-weighted mean square displacement when warm. So the displacements at 298 K are unsettled and may be far off, and those at 0 K and the sums at 50 to 200 K are less sure than the rest.", "The remaining notes are on the crystal's structure and ground state.", "Learned potentials relaxed some other structures of this formula and put them higher, and DFT didn't calculate them, so one may still be lower."]}, "run_times": {"this_property": ["r²SCAN+rVV10 single point (20 atoms, 64 k-points): 25 s on 4 vCPUs (Intel Xeon).", "r²SCAN+rVV10 single point, 140 runs: from 6 s (20 atoms, 64 k-points) to 61 s (40 atoms, 32 k-points) on 16 vCPUs, summing to 60 min.", "r²SCAN DFPT permittivity and Born charges with their ground state (20 atoms, 36 k-points, further k-points of its own for the field's response): 23 s on 16 vCPUs (Intel Xeon).", "phonopy, phonon spectrum and thermal properties from given force constants (20 atoms): 8 s on 4 vCPUs (AMD EPYC).", "phonopy, phonon density of states from given force constants (20 atoms): 4 s on 4 vCPUs (AMD EPYC).", "phonopy, phonon dispersion from given force constants (20 atoms): 3 s on 4 vCPUs (AMD EPYC).", "Together these used 16 vCPU-hours."]}}